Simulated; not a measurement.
{"material": "P6₃/mmc TlInS₂(0001) on Fm-3m LiI(111)", "family": "junctions of semiconductors and insulators", "design": {"substrate": "LiI", "film": "TlInS2", "fit": 1}, "method": "One abrupt interface between two stoichiometric slabs in vacuum, at 0 K, with the film strained to the substrate. Indices are on the axes of each space group's standard setting. Each crystal was relaxed beforehand in r²SCAN+rVV10 in VASP. The learned potential PET-MAD ranked its faces and endings, and with D3 chose the arrangement, and but for magnetic metals and some other magnets set the film's thinning and inner displacements and each slab's far face, which DFT holds as they are. r²SCAN+rVV10 in our DFT code (PAW, 480 eV, dipole correction) relaxed up to 6 Å on each side of the interface, and the same atoms of each slab alone, for up to three pairs of endings. The values are those of the pair with the highest work of separation less the cost of its two cuts, which is the potential's less what the bare slabs gain in DFT. Band edges are those of the unstrained bulk crystals in HSE06, plus any spin–orbit shift from r²SCAN in VASP, lined up by the atoms' potentials in each slab's middle, and followed to the interface along any field there.", "check_against_measurements": {"summary": "The valence offsets were compared with published measurements on 103 pairs, whatever face was measured, and the conduction offsets on 40, many of them derived from measured gaps. They were 0.91 and 0.93 eV off (root mean square). Half of the valence offsets were within 0.38 eV, but 19 missed by over 1 eV, and the worst by 3.9 eV. Sorted afterwards, those with a face that is said to be made neutral by a partly filled plane, or with a warning of a field, did no better than predicting no change, and those with a gap of over 6 eV were about 1.2 eV off. The work and the dipole are unchecked. About a fifth of the library was added after this comparison: most of its magnets, ordered alloys and semimetals, every crystal of over 24 atoms, and those with Pr, Nd or a noble gas.", "properties": {"valence offset": {"bar": "missed, with a mean error in a change of 0.92 eV, against a bar of 0.35 and 1.76 for predicting no change", "least_change_taken_as_resolved": "0.95 eV"}, "conduction offset": {"bar": "missed, with a mean error in a change of 0.70 eV, against a bar of 0.35 and 1.42 for predicting no change", "least_change_taken_as_resolved": "0.95 eV"}}}, "known_limit": "Our DFT code often warns that a k-mesh, which is shifted off Γ, lacks the crystal's symmetry. For 107 bulk crystals with that warning, the HSE06 gaps were within 0.1 eV of VASP's. Its effect on the slabs is untested.", "warnings": ["Spin–orbit coupling may close or invert TlInS₂'s gap, which these edges don't allow for, so they may be out by a few tenths of an eV.", "Nothing tests how far the two crystals would react in time, or whether this interface could be grown. Other faces, endings or oxygen contents can give very different values."], "caution": "Some of these results are doubtful; see the notes after them.", "substrate": {"formula": "LiI", "space_group": "Fm-3m", "lattice_lengths_A": [5.97, 5.97, 5.97], "face": "(111)", "cells_in_the_ending": 2, "outer_planes_before_relaxing": "Li, I₂ at 1.7 Å", "on_the_relaxed_bare_face": "each element's outermost atom lies at a depth of 0.0 Å for Li and 0.7 Å for I", "hse06_gap_eV": 4.96, "r2scan_rvv10_gap_without_spin_orbit_coupling_eV": 4.96, "spin_orbit_coupling_included": true, "bare_ionisation_energy_eV": 5.57, "bare_electron_affinity_eV": 0.61}, "film": {"formula": "TlInS2", "space_group": "P6_3/mmc", "lattice_lengths_A": [3.842, 3.842, 14.867], "face": "(0001)", "cells_in_the_ending": 2, "outer_planes_before_relaxing": "Tl, S₂ at 2.3 Å", "on_the_relaxed_bare_face": "each element's outermost atom lies at a depth of 0.0 Å for Tl, 1.9 Å for S and 3.4 Å for In", "note": "The lattice lengths are the unstrained crystal's, and the bare levels the strained film's.", "hse06_gap_eV": 0.78, "r2scan_rvv10_gap_without_spin_orbit_coupling_eV": 0.55, "spin_orbit_coupling_included": true, "bare_ionisation_energy_eV": 4.21, "bare_electron_affinity_eV": 3.42}, "fit": "8 cells of TlInS₂(0001) on 6 of LiI(111), with [11-20] along [11-2], in 92.6 Å² and 168 atoms; the film is strained by −4.9% and −4.9% in the plane and +3.7% along its normal", "values": {"valence_offset_eV": 1.33, "conduction_offset_eV": -2.85, "work_of_separation_J_per_m2": 0.23, "shortest_distance_across_A": 2.77, "interface_dipole_eV": -0.03, "alignment": "straddling (type I), with the lower conduction edge in TlInS₂ and the higher valence edge in TlInS₂"}, "standard_errors": {}, "definitions": {"valence_offset_eV": "The film's valence edge less the substrate's.", "conduction_offset_eV": "The film's conduction edge less the substrate's.", "work_of_separation_J_per_m2": "The energy to part the interface into two relaxed slabs, with the film still strained.", "shortest_distance_across_A": "The shortest distance between an atom of the substrate and one of the film.", "interface_dipole_eV": "How far joining raises the film's levels against the substrate's, from where a common vacuum level puts them."}, "search": ["the learned potential PET-MAD, with D3's dispersion, relaxed 32 placings of 2 pairs of endings, and has a work of separation of 0.24 J/m² for this one", "LiI(111) is made neutral by a partly filled outer plane, and ends, before relaxing and in 2 cells of its face, in Li, I₂ at 1.7 Å", "TlInS₂(0001) is made neutral by a partly filled outer plane, and ends, before relaxing and in 2 cells of its face, in Tl, S₂ at 2.3 Å"], "other_endings": ["in the same DFT with LiI ending in I, Li₂ at 1.7 Å, which ranks 0.14 J/m² behind: valence offset +3.01 eV, conduction offset −1.17 eV, dipole +0.03 eV and work of separation 0.11 J/m², with a bare ionisation energy of 7.18 eV for LiI and Tl–I nearest across (its joined cell's furthest atom, of Li, moved 0.91 Å)"], "bonding": "shortest distance across 2.77 Å (Tl–Li, the film's atom first); contacts within 1.17 times their covalent radii and 0.7 Å of both atoms' shortest: Tl–Li 2.2 per nm² at 2.77–2.94 Å", "structure": {"cell_A": [[-6.332, -3.656, 0.0], [6.332, -10.968, 0.0], [0.0, 0.0, 57.6]], "symbols": "Li I I Li Li I I Li Li I I Li Li I I Li Li I I Li Li I I Li Li I I Li Li I I Li Li I I Li Li I I Li Li I I Li Li I I Li Li I I Li Li I I Li Li I I Li Li I I Li Li I I Li Li I I Li Tl S S In In S S Tl Tl S S In In S S Tl Tl S S In In S S Tl Tl S S In In S S Tl Tl S S In In S S Tl Tl S S In In S S Tl Tl S S In In S S Tl Tl S S In In S S Tl Tl S S In In S S Tl Tl S S In In S S Tl Tl S S In In S S Tl Tl S S In In S S Tl", "substrate_atoms": 72, "positions_from_the_learned_potential_A": [[4.16, -7.34, 7.13], [-0.08, -4.92, 7.91], [-2.03, -8.49, 7.84], [0.07, -9.7, 9.69], [2.0, -6.15, 9.5], [4.22, -7.31, 11.28], [-0.0, -7.31, 11.35], [2.11, -8.53, 13.01], [-2.11, -8.53, 13.01], [-0.0, -9.75, 14.74], [2.11, -6.09, 14.74], [-2.11, -10.97, 16.46], [0.0, -7.31, 16.46], [2.11, -8.53, 18.18], [-2.11, -8.53, 18.18], [0.0, -9.75, 19.91], [2.11, -6.09, 19.91], [4.21, -7.31, 21.6], [-0.01, -7.29, 21.63], [2.22, -8.44, 23.41], [-2.16, -8.53, 23.28], [-0.04, -9.64, 24.9], [2.1, -6.11, 25.09], [0.1, -7.29, 26.49], [2.05, -3.69, 7.13], [4.14, -12.23, 7.91], [-4.14, -4.83, 7.84], [-2.04, -6.05, 9.69], [-0.11, -2.49, 9.5], [2.11, -3.66, 11.28], [-2.11, -3.66, 11.35], [0.0, -4.87, 13.01], [-4.22, -4.87, 13.01], [-2.11, -6.09, 14.74], [-0.0, -2.44, 14.74], [2.11, -3.66, 16.46], [-2.11, -3.66, 16.46], [0.0, -4.87, 18.18], [-4.22, -4.87, 18.18], [-2.11, -6.09, 19.91], [-0.0, -2.44, 19.91], [-4.2, -7.33, 21.61], [-2.13, -3.69, 21.64], [0.1, -4.91, 23.38], [-4.27, -4.89, 23.2], [-2.14, -6.22, 25.36], [0.02, -2.46, 24.86], [-2.07, -3.64, 26.02], [6.27, -11.0, 7.13], [2.03, -8.57, 7.91], [0.08, -12.14, 7.84], [2.18, -13.36, 9.69], [4.11, -9.81, 9.5], [-0.0, -0.0, 11.28], [2.11, -10.97, 11.35], [-2.11, -1.22, 13.01], [-0.0, -12.19, 13.01], [2.11, -13.41, 14.74], [4.22, -9.75, 14.74], [-0.0, -14.62, 16.46], [2.11, -10.97, 16.46], [-2.11, -1.22, 18.18], [-0.0, -12.19, 18.18], [-4.22, -2.44, 19.91], [4.22, -9.75, 19.91], [6.32, -10.97, 21.55], [2.11, -10.99, 21.66], [-2.0, -1.16, 23.32], [-0.11, -12.26, 23.23], [-4.32, -2.59, 25.04], [4.31, -9.72, 25.08], [2.12, -10.99, 25.53], [-0.71, -3.77, 50.47], [1.42, -7.39, 48.47], [1.43, -3.72, 48.5], [-2.79, -7.37, 46.96], [0.36, -5.57, 46.99], [-0.69, -7.39, 45.46], [-0.68, -3.72, 45.48], [1.42, -7.38, 43.13], [1.42, -3.73, 43.13], [-0.69, -7.38, 40.79], [-0.69, -3.73, 40.79], [-2.8, -7.38, 39.28], [0.37, -5.56, 39.28], [1.42, -7.38, 37.77], [1.42, -3.73, 37.77], [-0.69, -7.38, 35.42], [-0.69, -3.73, 35.42], [1.39, -7.38, 33.1], [1.42, -3.76, 33.06], [-2.8, -7.37, 31.5], [0.32, -5.58, 31.54], [-0.69, -7.4, 29.98], [-0.7, -3.72, 30.04], [1.54, -3.62, 28.0], [2.46, -5.6, 50.47], [4.58, -9.22, 48.47], [-1.74, -9.21, 48.5], [0.38, -9.2, 46.96], [3.53, -7.4, 46.99], [2.48, -9.22, 45.46], [2.49, -5.55, 45.48], [4.59, -9.21, 43.13], [-1.74, -9.21, 43.13], [2.48, -9.21, 40.79], [2.48, -5.56, 40.79], [0.37, -9.21, 39.28], [3.53, -7.38, 39.28], [4.59, -9.21, 37.77], [-1.74, -9.21, 37.77], [2.48, -9.21, 35.42], [2.48, -5.55, 35.42], [4.58, -9.19, 33.14], [-1.74, -9.19, 33.05], [0.37, -9.18, 31.53], [3.5, -7.38, 31.65], [2.51, -9.21, 30.11], [2.44, -5.6, 30.08], [-1.92, -9.48, 28.05], [-0.71, -11.09, 50.47], [-4.91, -3.74, 48.47], [1.43, -11.03, 48.5], [3.54, -11.03, 46.96], [0.36, -12.88, 46.99], [5.65, -11.05, 45.46], [-0.68, -11.03, 45.48], [-4.91, -3.73, 43.13], [1.42, -11.04, 43.13], [5.65, -11.04, 40.79], [-0.69, -11.04, 40.79], [3.53, -11.04, 39.28], [0.37, -12.87, 39.28], [-4.91, -3.73, 37.77], [1.42, -11.04, 37.77], [5.64, -11.04, 35.42], [-0.69, -11.04, 35.42], [-4.9, -3.74, 33.13], [1.42, -11.01, 33.12], [3.54, -11.03, 31.62], [0.38, -12.87, 31.7], [5.66, -11.01, 30.15], [-0.68, -11.09, 30.12], [1.43, -11.07, 28.26], [2.46, -12.91, 50.47], [-1.75, -5.56, 48.47], [-1.74, -1.89, 48.5], [0.38, -1.89, 46.96], [-2.8, -3.74, 46.99], [-3.85, -5.56, 45.46], [2.49, -12.86, 45.48], [-1.74, -5.56, 43.13], [-1.74, -1.9, 43.13], [-3.85, -5.56, 40.79], [2.48, -12.87, 40.79], [0.37, -1.9, 39.28], [-2.8, -3.73, 39.28], [-1.74, -5.56, 37.77], [-1.74, -1.9, 37.77], [-3.86, -5.55, 35.42], [2.48, -12.87, 35.42], [-1.74, -5.58, 33.07], [-1.74, -1.91, 33.11], [0.39, -1.91, 31.57], [-2.78, -3.75, 31.62], [-3.84, -5.51, 30.08], [2.46, -12.87, 30.14], [-1.69, -1.66, 28.18]], "relaxed_positions_A": [[4.16, -7.34, 7.13], [-0.08, -4.92, 7.91], [-2.03, -8.49, 7.84], [0.07, -9.7, 9.69], [2.0, -6.15, 9.5], [4.22, -7.31, 11.28], [-0.0, -7.31, 11.35], [2.11, -8.53, 13.01], [-2.11, -8.53, 13.01], [0.0, -9.75, 14.74], [2.11, -6.09, 14.74], [-2.11, -10.97, 16.46], [0.0, -7.31, 16.46], [2.11, -8.53, 18.18], [-2.11, -8.53, 18.18], [0.0, -9.75, 19.91], [2.11, -6.09, 19.91], [4.21, -7.31, 21.59], [-0.01, -7.28, 21.61], [2.23, -8.44, 23.45], [-2.16, -8.51, 23.31], [-0.03, -9.65, 24.9], [2.11, -6.11, 25.11], [0.11, -7.29, 26.54], [2.05, -3.69, 7.13], [4.14, -12.23, 7.91], [-4.14, -4.83, 7.84], [-2.04, -6.05, 9.69], [-0.11, -2.49, 9.5], [2.11, -3.66, 11.28], [-2.11, -3.66, 11.35], [0.0, -4.87, 13.01], [-4.22, -4.87, 13.01], [-2.11, -6.09, 14.74], [0.0, -2.44, 14.74], [2.11, -3.66, 16.46], [-2.11, -3.66, 16.46], [0.0, -4.87, 18.18], [-4.22, -4.87, 18.18], [-2.11, -6.09, 19.91], [0.0, -2.44, 19.91], [-4.2, -7.32, 21.61], [-2.13, -3.69, 21.62], [0.08, -4.92, 23.43], [-4.27, -4.89, 23.22], [-2.12, -6.19, 25.37], [0.02, -2.46, 24.87], [-2.07, -3.62, 26.05], [6.27, -11.0, 7.13], [2.03, -8.57, 7.91], [0.08, -12.14, 7.84], [2.18, -13.36, 9.69], [4.11, -9.81, 9.5], [-0.0, -0.0, 11.28], [2.11, -10.97, 11.35], [-2.11, -1.22, 13.01], [0.0, -12.19, 13.01], [2.11, -13.41, 14.74], [4.22, -9.75, 14.74], [0.0, -14.62, 16.46], [2.11, -10.97, 16.46], [-2.11, -1.22, 18.18], [0.0, -12.19, 18.18], [-4.22, -2.44, 19.91], [4.22, -9.75, 19.91], [6.32, -10.97, 21.55], [2.11, -10.99, 21.64], [-2.02, -1.16, 23.37], [-0.11, -12.26, 23.25], [-4.31, -2.58, 25.04], [4.32, -9.71, 25.11], [2.13, -10.99, 25.6], [-0.7, -3.79, 50.5], [1.43, -7.41, 48.5], [1.44, -3.74, 48.53], [-2.78, -7.39, 46.98], [0.37, -5.59, 47.02], [-0.68, -7.41, 45.49], [-0.67, -3.74, 45.51], [1.43, -7.4, 43.16], [1.43, -3.75, 43.16], [-0.68, -7.4, 40.82], [-0.68, -3.75, 40.82], [-2.79, -7.4, 39.31], [0.38, -5.58, 39.31], [1.43, -7.4, 37.8], [1.43, -3.75, 37.8], [-0.68, -7.4, 35.45], [-0.68, -3.75, 35.45], [1.39, -7.38, 33.1], [1.42, -3.76, 33.06], [-2.8, -7.38, 31.5], [0.33, -5.58, 31.56], [-0.69, -7.39, 29.98], [-0.7, -3.72, 30.03], [1.54, -3.62, 28.02], [2.46, -5.62, 50.5], [4.59, -9.24, 48.5], [-1.73, -9.23, 48.53], [0.39, -9.22, 46.98], [3.54, -7.42, 47.02], [2.49, -9.24, 45.49], [2.5, -5.57, 45.51], [4.6, -9.23, 43.16], [-1.73, -9.23, 43.16], [2.49, -9.23, 40.82], [2.49, -5.58, 40.82], [0.38, -9.23, 39.31], [3.54, -7.4, 39.31], [4.6, -9.23, 37.8], [-1.74, -9.23, 37.8], [2.48, -9.23, 35.45], [2.48, -5.57, 35.45], [4.58, -9.2, 33.15], [-1.74, -9.2, 33.06], [0.37, -9.18, 31.53], [3.5, -7.38, 31.66], [2.51, -9.2, 30.1], [2.44, -5.6, 30.07], [-1.92, -9.45, 28.07], [-0.7, -11.11, 50.5], [-4.91, -3.76, 48.5], [1.44, -11.05, 48.53], [3.55, -11.05, 46.98], [0.37, -12.9, 47.02], [5.65, -11.07, 45.49], [-0.67, -11.05, 45.51], [-4.9, -3.75, 43.16], [1.43, -11.06, 43.16], [5.65, -11.06, 40.82], [-0.68, -11.06, 40.82], [3.54, -11.06, 39.31], [0.38, -12.89, 39.31], [-4.9, -3.75, 37.8], [1.43, -11.06, 37.8], [5.65, -11.06, 35.45], [-0.68, -11.06, 35.45], [-4.9, -3.75, 33.14], [1.42, -11.01, 33.13], [3.54, -11.03, 31.62], [0.38, -12.87, 31.71], [5.66, -11.0, 30.14], [-0.68, -11.09, 30.1], [1.4, -11.08, 28.28], [2.46, -12.93, 50.5], [-1.74, -5.58, 48.5], [-1.73, -1.91, 48.53], [0.39, -1.91, 46.98], [-2.8, -3.76, 47.02], [-3.84, -5.58, 45.49], [2.5, -12.88, 45.51], [-1.73, -5.58, 43.16], [-1.73, -1.92, 43.16], [-3.84, -5.58, 40.82], [2.49, -12.89, 40.82], [0.38, -1.92, 39.31], [-2.79, -3.75, 39.31], [-1.74, -5.58, 37.8], [-1.74, -1.92, 37.8], [-3.85, -5.57, 35.45], [2.48, -12.89, 35.45], [-1.74, -5.59, 33.08], [-1.73, -1.92, 33.11], [0.39, -1.91, 31.57], [-2.78, -3.75, 31.63], [-3.85, -5.51, 30.08], [2.46, -12.88, 30.14], [-1.69, -1.65, 28.2]], "largest_force_eV_per_A": 0.056}, "notes_on_the_results": {"warnings": ["LiI's bare levels, and so the dipole, are those of its partly filled plane, and may be far from a real surface's. So may the line-up, where the crystals hardly bond.", "In the slab of TlInS₂, the elements' potentials have shifted from the bulk's by amounts that differ by 0.29 eV, and their mean places its edges.", "TlInS₂'s bare levels, and so the dipole, are those of its partly filled plane, and may be far from a real surface's. So may the line-up, where the crystals hardly bond.", "The joined cell has rearranged, moving an atom of Li in LiI by 1.2 Å, and another search could end elsewhere."]}, "run_times": ["structure search with the learned potential PET-MAD and D3 (168 atoms): 245 s on 16 vCPUs (Intel Xeon).", "r²SCAN+rVV10 potentials and edges of a bulk crystal in our DFT code, 2 runs (2 to 8 atoms): 4 to 5 s each on 16 vCPUs (AMD EPYC).", "HSE06 band edges of a bulk crystal in our DFT code, 2 runs (2 to 8 atoms): 6 to 12 s each on 16 vCPUs (AMD EPYC).", "r²SCAN+rVV10 relaxation of a slab in our DFT code, 5 runs (72 to 168 atoms): 38 to 899 s each on 16 vCPUs (AMD EPYC, Intel Xeon).", "r²SCAN+rVV10 single point of a slab in our DFT code, 5 runs (72 to 168 atoms): 41 to 455 s each on 16 vCPUs (AMD EPYC, Intel Xeon)."]}